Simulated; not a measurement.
{"material": "amorphous Ge₃₆Ga₁₃Te₄₀.₈Se₁₀.₂", "family": "chalcogenide glasses", "design": {"Ge": 36, "As": 0, "Sb": 0, "Si": 0, "Ga": 13, "chalcogens": {"Te": 80, "Se": 20}}, "nominal_atomic_percent": {"Ge": 36, "Ga": 13, "Te": 40.8, "Se": 10.2}, "method": "One small cell of this glass, which a learned potential quenched from the melt. r²SCAN-D3 in the DFT code relaxed the atoms without spin, in a cell whose volume the potential had set, and HSE06 was run on the result. A gap lies between a cell's highest filled and lowest empty levels at Γ. The gap without tail states leaves about four orbitals per hundred atoms out of each band. The formation energy is from the elements' crystals, with no correction. The quench is many orders of magnitude faster than any real melt's, and the glass has no hydrogen or pores, so a deposited film may be denser or lighter. This composition may crystallise or unmix when it is really melted. In tests r²SCAN-D3 lowered the potential's resting cells by 20 to 75 meV/atom, so the potential's structures are approximate.", "check_against_measurements": "None of these values has been checked against measurements.", "atoms_in_the_cell": {"Ga": 10, "Ge": 28, "Se": 8, "Te": 32}, "shows_crystalline_order": false, "formation_energy_ev_per_atom": -0.083, "r2scan_gap_ev": 0.365, "r2scan_gap_without_tail_states_ev": 1.145, "hse06_gap_ev": 0.505, "hse06_gap_without_tail_states_ev": 1.455, "relaxation": {"converged": true, "steps": 8, "energy_change_ev": -1.643, "largest_force_left_ev_per_angstrom": 0.055}, "structure_from_the_learned_potential": {"cubic_cell_side_angstrom": 13.366, "positions_angstrom": {"Ga": [[2.888, 11.593, 0.312], [11.263, 10.937, 2.644], [4.865, 6.912, 10.475], [8.074, 0.518, 3.221], [10.426, 0.907, 9.023], [6.361, 8.64, 7.353], [11.319, 3.237, 7.12], [4.917, 11.517, 4.555], [9.157, 0.834, 12.802], [0.277, 3.832, 4.247]], "Ge": [[10.442, 10.991, 6.677], [11.435, 10.991, 10.462], [11.925, 5.296, 1.537], [8.896, 9.479, 5.352], [1.189, 2.395, 11.873], [6.18, 6.286, 4.267], [10.752, 13.185, 5.567], [10.237, 10.063, 12.438], [4.616, 4.987, 7.448], [0.802, 10.752, 4.591], [4.02, 13.133, 9.761], [10.32, 7.462, 12.673], [2.6, 8.78, 8.43], [8.72, 11.819, 13.31], [0.365, 12.197, 11.27], [2.362, 10.043, 2.219], [5.044, 12.811, 0.418], [13.265, 7.111, 2.66], [0.763, 8.146, 11.944], [2.843, 3.053, 7.94], [7.319, 8.824, 11.583], [4.456, 2.963, 4.281], [12.325, 6.657, 6.365], [4.839, 1.002, 11.848], [10.766, 4.073, 10.316], [0.124, 8.616, 7.667], [6.724, 3.222, 0.552], [7.477, 5.575, 13.2]], "Se": [[12.907, 10.877, 7.004], [12.175, 0.937, 7.256], [8.777, 1.099, 5.419], [9.279, 3.004, 8.455], [12.278, 5.966, 12.545], [5.701, 9.102, 9.667], [6.539, 11.343, 12.468], [6.009, 5.154, 9.385]], "Te": [[8.603, 7.409, 6.977], [3.69, 3.265, 12.362], [2.041, 2.225, 5.442], [11.931, 8.478, 9.77], [8.625, 11.353, 2.568], [1.061, 0.158, 0.208], [2.437, 10.435, 11.266], [12.457, 10.243, 0.436], [6.483, 3.956, 5.778], [9.078, 6.727, 1.586], [1.207, 6.244, 4.824], [11.574, 8.721, 4.033], [6.764, 11.103, 6.416], [8.765, 6.205, 10.891], [11.369, 1.338, 11.443], [5.43, 7.307, 13.036], [2.818, 11.723, 6.073], [12.894, 4.767, 8.515], [9.159, 2.348, 1.627], [1.503, 0.731, 9.595], [2.039, 7.609, 1.097], [12.601, 12.979, 3.635], [4.966, 1.42, 7.921], [0.348, 3.355, 1.719], [7.253, 2.064, 11.436], [11.053, 4.183, 4.762], [9.291, 11.888, 8.962], [5.369, 0.533, 3.195], [4.455, 4.99, 2.607], [4.887, 9.584, 2.848], [4.282, 7.439, 6.273], [2.315, 6.588, 10.024]]}}, "structure_relaxed_by_dft": {"cubic_cell_side_angstrom": 13.366, "positions_angstrom": {"Ga": [[2.837, 11.526, 0.43], [11.303, 10.981, 2.701], [4.67, 6.881, 10.547], [8.129, 0.416, 3.119], [10.46, 0.932, 9.072], [6.287, 8.722, 7.518], [11.275, 3.3, 7.01], [4.99, 11.376, 4.569], [9.194, 0.773, 12.697], [0.521, 3.853, 4.231]], "Ge": [[10.434, 10.962, 6.725], [11.583, 10.897, 10.39], [11.866, 4.951, 1.506], [8.782, 9.479, 5.396], [1.29, 2.381, 11.866], [5.86, 6.561, 4.291], [10.75, 13.17, 5.651], [10.387, 10.015, 12.384], [4.669, 5.034, 7.516], [0.816, 10.755, 4.561], [4.105, 12.957, 9.464], [10.247, 7.469, 12.703], [2.363, 8.792, 8.535], [8.829, 11.744, 13.245], [0.513, 12.224, 11.331], [2.443, 10.028, 2.393], [5.0, 12.753, 0.316], [13.125, 6.922, 2.647], [0.723, 8.236, 12.147], [3.025, 3.08, 8.066], [7.206, 8.916, 11.559], [4.833, 2.914, 4.341], [12.052, 6.821, 6.234], [4.855, 0.851, 11.61], [10.685, 4.135, 10.325], [13.333, 8.533, 7.618], [6.636, 3.047, 0.435], [7.452, 5.492, 13.227]], "Se": [[12.838, 10.886, 7.149], [12.154, 0.954, 7.298], [8.679, 0.946, 5.386], [9.273, 2.969, 8.418], [12.266, 6.107, 12.647], [5.446, 9.119, 9.788], [6.625, 11.309, 12.425], [5.965, 5.195, 9.524]], "Te": [[8.499, 7.462, 7.131], [3.812, 3.192, 12.023], [2.322, 2.388, 5.487], [11.729, 8.386, 9.687], [8.656, 11.253, 2.458], [1.076, 0.249, 0.242], [2.55, 10.484, 11.351], [12.496, 10.469, 0.454], [6.621, 4.364, 5.886], [8.909, 6.926, 1.543], [1.04, 6.379, 4.924], [11.37, 8.617, 3.844], [6.784, 11.176, 6.551], [8.678, 6.291, 10.905], [11.444, 1.381, 11.461], [5.48, 7.306, 13.026], [2.836, 11.685, 5.987], [12.661, 4.919, 8.485], [9.207, 2.215, 1.528], [1.612, 0.717, 9.637], [1.969, 7.635, 1.266], [12.465, 13.142, 3.649], [5.115, 1.467, 7.789], [0.899, 3.771, 1.63], [7.282, 1.97, 11.329], [11.278, 3.697, 4.49], [9.387, 11.878, 9.07], [5.442, 0.294, 2.896], [4.429, 4.992, 2.705], [5.029, 9.481, 2.826], [4.158, 7.536, 6.479], [2.123, 6.607, 10.178]]}}, "run_times": ["a learned potential's quench at 0.5 K/ps in LAMMPS, 4 melts to a run, 4 runs (399 to 400 atoms): 5,098 to 5,208 s each on 4 vCPUs (AMD EPYC).", "a learned potential's quench of 6 small cells in LAMMPS (78 atoms): 213 s on 4 vCPUs (AMD EPYC).", "r²SCAN-D3 relaxation, 6 runs (78 to 79 atoms): 127 to 417 s each on 16 vCPUs (AMD EPYC, Intel Xeon).", "r²SCAN-D3 single point, 6 runs (78 to 79 atoms): 8 to 15 s each on 16 vCPUs (AMD EPYC, Intel Xeon).", "HSE06 single point, 6 runs (78 to 79 atoms): 26 to 72 s each on 16 vCPUs (AMD EPYC, Intel Xeon)."]}